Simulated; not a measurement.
{"formula": "CaLa5P6", "space_group": "C2/m", "property": "Bader charges", "method": {"name": "r²SCAN+rVV10, with Bader's analysis of the density", "program": "our DFT code", "known_error": "In our tests on over 100 crystals, our DFT code's and VASP's mean charges of an element differed by 0.01 e in the median, and by about 0.3 e at most, in perchlorates, where our DFT code's match a calculation with all the electrons."}, "notes": ["A Bader charge is not an oxidation state: in a salt it's usually smaller, and in an alloy it also counts how the atoms share the space.", "Our own script averages the atoms' charges, and gives any maximum of the density on a bond between two like atoms of a non-metal or metalloid to those atoms.", "Electrons between the atoms, as in an electride, count as an atom's unless the density has a maximum there."], "values": {"mean_charges_e": {"Ca": 1.46, "La": 1.71, "P": -1.67}, "mean_basin_volumes_Å3": {"Ca": 14.5, "La": 22.2, "P": 33.7}}, "structure": {"cell": {"a": 7.376, "b": 12.787, "c": 7.371, "beta": 109.5}, "sites": [["Ca", "2a", 0, 0, 0], ["La", "2d", 0, 0.5, 0.5], ["La", "4g", 0, 0.3333, 0], ["La", "4h", 0, 0.1658, 0.5], ["P", "4i", 0.2523, 0, 0.7488], ["P", "8j", 0.2485, 0.332, 0.7497]], "relaxed_in": "r²SCAN+rVV10", "starting_structure": "a guess, made by putting other elements into a known structure and scaling its cell"}, "ground_state": {"method": "r²SCAN+rVV10", "program": "our DFT code", "energy_above_hull_meV_per_atom": 66, "magnetic_order": "none"}, "run_times": {"this_property": ["Our DFT code, r²SCAN+rVV10 single point with Bader charges (12 atoms, 288 k-points): 20 s on 16 vCPUs (AMD EPYC)."]}}